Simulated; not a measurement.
{"formula": "AcCrOSe2", "space_group": "C2/m", "property": "orbital make-up of the electronic states", "method": {"name": "r²SCAN, with Löwdin's projections of the states", "program": "our DFT code", "known_error": "In our tests on 61 crystals, our DFT code and VASP agreed within 0.05 eV on a centre and 1 point on a share nine times in ten, but another choice of orbitals often changes a share by 10 to 60% of itself, and typically moves a centre by 0.1 eV, or by 0.3 for an early metal's d and 0.7 for a metal's p."}, "notes": ["Our DFT code projects the states on free atoms' orbitals, made orthogonal by Löwdin's method, and our own script averages over energy, so counts and shares are approximate.", "A shell's centre is the mean energy of the middle 80% of its filled states, over all its element's atoms, and its marks are the means around their 10% and 90% points. Its count includes its share of the bonds, so a formally empty shell has one too.", "What a shell has below the lowest energy that is counted, as in the 2s bands of N, O and F, is left out, so its count can be short.", "Energies are from the Fermi level, and states are counted down to −12 eV. A shell may have gaps between its marks, so its centre is a mean and needn't be a level. Weight in a distant band can pull a mark far out, and the centre too.", "Densities of states are of both spins, and are converged to about 5%, except beside narrow peaks and in dips. Those at the Fermi level are averaged over about 0.1 eV, so beside a steep edge they take in its tail.", "The rest of the states lies in shells that aren't named, such as most elements' outer s, or in no orbital, as between the atoms. Most metals' empty p shells aren't projected on, so their neighbours' counts and shares take in part of that weight.", "The d shell of Ac is wide enough to take in part of the neighbours' states, so its weight in the filled states and at the Fermi level can be too high.", "The f shell of Ac is empty in the free atom, so its count is mixed in from other states, and its weight in the filled states and at the Fermi level depends much on the projection.", "These states are calculated without spin–orbit coupling, which would split Se 4p.", "The remaining notes are on the crystal's structure and ground state.", "r²SCAN can give a metal moments that are too large, or that the real one lacks, and can choose the wrong order."], "caution": "The crystal's structure or ground state is in some doubt; see the notes after the results.", "values": {"filled_shells": {"Cr 3d": {"electrons_per_atom": 4.5, "centre_eV": -2.55, "lower_mark_eV": -4.5, "upper_mark_eV": -1.3}, "Ac 6d": {"electrons_per_atom": 1.3, "centre_eV": -3.71, "lower_mark_eV": -5.2, "upper_mark_eV": -1.7}, "Ac 5f": {"electrons_per_atom": 0.4, "centre_eV": -3.24, "lower_mark_eV": -5.1, "upper_mark_eV": -1.4}, "O 2p": {"electrons_per_atom": 4.7, "centre_eV": -3.98, "lower_mark_eV": -5.2, "upper_mark_eV": -2.1}, "Se 4p": {"electrons_per_atom": 4.5, "centre_eV": -2.93, "lower_mark_eV": -4.9, "upper_mark_eV": -1.3}}, "states_at_the_fermi_level_per_eV_per_atom": 0.081, "mean_states_per_eV_per_atom_in_ranges_from_the_fermi_level": {"−1.5 to 0 eV": 0.38, "−0.3 to 0 eV": 0.044, "0 to 0.3 eV": 0.087, "0 to 1.5 eV": 0.19}, "shares_at_the_fermi_level_percent": {"Cr 3d": 51, "Se 4p": 35, "Ac 6d": 3, "Ac 5f": 2, "the rest": 8}, "states_at_the_fermi_level_per_eV_per_atom_of_its_element": {"Cr 3d": 0.21, "Ac 6d": 0.013, "Ac 5f": 0.007, "O 2p": 0.002, "Se 4p": 0.072}}, "structure": {"cell": {"a": 12.062, "b": 3.965, "c": 8.494, "beta": 90.6}, "sites": [["Cr", "2a", 0, 0, 0], ["Cr", "2d", 0, 0.5, 0.5], ["Ac", "4i", 0.2286, 0, 0.699], ["O", "4i", 0.3391, 0, 0.4459], ["Se", "4i", 0.0429, 0, 0.3037], ["Se", "4i", 0.3662, 0, 0.0274]], "relaxed_in": "r²SCAN", "starting_structure": "a guess, made by putting other elements into another crystal's structure, and relaxing or resizing it with learned potentials"}, "ground_state": {"method": "r²SCAN", "program": "our DFT code", "energy_above_hull_meV_per_atom": 0, "magnetic_order": "antiferromagnetic", "kind_of_order_is_decided_in_this_method": false}, "notes_on_the_results": {"notes": ["Within 1.5 eV of the Fermi level the density of states, per eV and atom and averaged over about 0.1 eV, is highest (1.11) at −1.40 eV. Within 1.5 eV of the Fermi level it is lowest (0.039) at −0.15 eV.", "The remaining notes are on the crystal's structure and ground state.", "The magnetic order is undecided, since the lowest states are too close to rank with confidence.", "The ground state's bands, in r²SCAN, touch or overlap only slightly, and that functional can close a real gap."]}, "run_times": {"this_property": ["Our DFT code, r²SCAN single point with density of states (20 atoms, 135 k-points, 816-point k-mesh for the density of states, spin-polarised): 18 min on 16 vCPUs (Intel Xeon)."]}}